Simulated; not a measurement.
{"material": "P-6m2 WC(10-10) on Fd-3m MgSc₂S₄(100)", "family": "metals on semiconductors and insulators", "design": {"substrate": "MgSc2S4", "film": "WC", "fit": 1}, "method": "One abrupt interface between two stoichiometric slabs in vacuum, at 0 K, with the film strained to the substrate. Indices are on the axes of each space group's standard setting. Each crystal was relaxed beforehand in r²SCAN+rVV10 in VASP. The learned potential PET-MAD ranked its faces and endings, and with D3 chose the arrangement, and but for magnetic metals and some other magnets set the film's thinning and inner displacements and each slab's far face, which DFT holds as they are. r²SCAN+rVV10 in our DFT code (PAW, 480 eV, dipole correction) relaxed up to 6 Å on each side of the interface, and the same atoms of each slab alone, for up to three pairs of endings. The values are those of the pair with the highest work of separation less the cost of its two cuts, which is the potential's less what the bare slabs gain in DFT. A further search with PET-MAD and D3 then tried MgSc₂S₄(100) ending in a chessboard of its tetrahedral cations, which needs a doubled cell. Its best pair of endings was relaxed in the same way, with its next if that was within 0.5 J/m², unless the potential put them over 1.5 J/m² behind the first search's best. They're ranked against single points of the first search's leading pair on that build, whose relaxed bare film they use where they share it. In that ranking the cuts' costs are from the bare slabs' DFT energies, with the potential's allowance for one face of a slab having relaxed more than the other. Any lead of under 0.4 J/m² then counts as a tie. Band edges are those of the unstrained bulk crystals in HSE06, plus any spin–orbit shift, lined up by the atoms' potentials in each slab's middle, and followed to the interface along any field there.", "check_against_measurements": {"summary": "The barriers were compared with published measurements on 249 pairs, whatever face was measured and with a pair's two barriers related by its measured gap, and were 0.45 eV off for electrons and 0.53 for holes (root mean square), with the largest misses on wide gaps. Their differences between two substrates under one metal beat predicting none, though for electrons only narrowly without the gaps of over 5 eV, but those between two metals on one substrate didn't: they were 0.44 eV off against 0.38, though 70% of those measured at 0.2 eV or more had the right sign. The works were compared with those of 62 pairs, mostly from liquid drops on ceramics or glass and then raised by 28% (the median by which the solid metals' calculated surface energies exceed their liquids' measured surface tensions), and were 0.76 J/m² too high on average, most of all on nitrides, SiC and diamond, and their differences were worse than predicting none (1.04 against 0.54 J/m²). The dipole is unchecked. Where two metals' barriers were calculated to differ by 0.65 eV or more, the measured difference was typically a third of that, so a ranking of metals is the calculation's, and may not hold in real contacts. The 25 electron barriers that were calculated at 0.6 eV or less, with 1.5 eV or more for holes, were 0.5 eV too low on average. About a fifth of the library was added after this comparison: most of its magnets, ordered alloys and semimetals, every crystal of over 24 atoms, and those with Pr, Nd or a noble gas. Eleven electron barriers with those metals, seven of them Cr's, were then 0.77 eV off, or 0.43 without Cr on BN, which was 2.2 eV too low. Three more were stopped unfinished.", "properties": {"electron barrier": {"bar": "missed, with an error in a change of substrate of 0.63 eV, against a bar of 0.40 and 1.31 for predicting no change", "least_change_taken_as_resolved": "0.65 eV"}, "hole barrier": {"bar": "missed, with an error in a change of substrate of 0.80 eV, against a bar of 0.40 and 1.71 for predicting no change", "least_change_taken_as_resolved": "0.8 eV"}}, "failed": {"a barrier's change between two metals on one substrate": "an error of 0.44 eV, against a bar of 0.40 and 0.38 for predicting no change", "work of separation": "an error in a change of 1.04 J/m², against a bar of 0.45 and 0.54 for predicting no change"}}, "known_limit": "Against measurements of liquid metals on crystals with a gap, this method's works of separation did worse than predicting no change. They are those of ideal, clean faces, and can be many times the measured ones, above all on diamond, SiC and nitrides. Our DFT code often warns that a k-mesh, which is shifted off Γ, lacks the crystal's symmetry. For 107 bulk crystals with that warning, the HSE06 gaps were within 0.1 eV of VASP's. Its effect on the slabs is untested.", "warnings": ["Nothing tests how far the two crystals would react in time, or whether this interface could be grown. Other faces, endings or oxygen contents can give very different values."], "caution": "Some of these results are doubtful; see the notes after them.", "substrate": {"formula": "MgSc2S4", "space_group": "Fd-3m", "lattice_lengths_A": [10.634, 10.634, 10.634], "face": "(100)", "cells_in_the_ending": 2, "outer_planes_before_relaxing": "Mg, Sc₄S₈ at 1.3 Å, Mg₂ at 2.7 Å", "on_the_relaxed_bare_face": "each element's outermost atom lies at a depth of 0.0 Å for S, 0.2 Å for Mg and 0.4 Å for Sc", "hse06_gap_eV": 2.61, "r2scan_rvv10_gap_without_spin_orbit_coupling_eV": 1.96, "spin_orbit_coupling_included": false, "bare_ionisation_energy_eV": null, "bare_electron_affinity_eV": null}, "film": {"formula": "WC", "space_group": "P-6m2", "lattice_lengths_A": [2.905, 2.905, 2.833], "face": "(10-10)", "cells_in_the_ending": 1, "outer_planes_before_relaxing": "C, W at 0.8 Å, C at 2.5 Å", "on_the_relaxed_bare_face": "each element's outermost atom lies at a depth of 0.0 Å for C and 0.6 Å for W", "note": "The lattice lengths are the unstrained crystal's, and the bare levels the strained film's.", "bare_work_function_eV": 5.34}, "fit": "13 cells of WC(10-10) on 2 of MgSc₂S₄(100), with [1-21-2] along [001], in 113.1 Å² and 228 atoms; the film is strained by +4.1% and +1.5% in the plane and −1.7% along its normal", "values": {"electron_barrier_eV": 0.84, "hole_barrier_eV": 1.77, "work_of_separation_J_per_m2": 1.0, "shortest_distance_across_A": 1.85, "interface_dipole_eV": null}, "standard_errors": {}, "definitions": {"electron_barrier_eV": "The substrate's conduction edge less the Fermi level.", "hole_barrier_eV": "The Fermi level less the substrate's valence edge.", "work_of_separation_J_per_m2": "The energy to part the interface into two relaxed slabs, with the film still strained.", "shortest_distance_across_A": "The shortest distance between an atom of the substrate and one of the film.", "interface_dipole_eV": "How far joining raises the film's levels against the substrate's, from where a common vacuum level puts them."}, "search": ["the learned potential PET-MAD, with D3's dispersion, relaxed 32 placings in its first search and 32 more in its further one, and has a work of separation of 0.84 J/m² for the reported placing", "MgSc₂S₄(100) is made neutral by a partly filled outer plane, and ends, before relaxing and in 2 cells of its face, in Mg, Sc₄S₈ at 1.3 Å, Mg₂ at 2.7 Å", "WC ends, before relaxing and in one cell of its face, in C, W at 0.8 Å, C at 2.5 Å"], "other_endings": null, "bonding": "shortest distance across 1.85 Å (C–S, the film's atom first); contacts within 1.17 times their covalent radii and 0.7 Å of both atoms' shortest: C–S 1.8 per nm² at 1.85–1.88 Å, C–Sc 3.5 per nm² at 2.28–2.65 Å, C–Mg 0.9 per nm² at 2.31 Å, W–S 1.8 per nm² at 2.77–2.79 Å, W–Sc 1.8 per nm² at 3.05–3.15 Å", "structure": {"cell_A": [[7.52, 7.52, 0.0], [-7.52, 7.52, 0.0], [0.0, 0.0, 43.2]], "symbols": "Mg S S S S Sc Sc Sc Sc S S S S Mg Mg S S S S Sc Sc Sc Sc S S S S Mg Mg S S S S Sc Sc Sc Sc S S S S Mg Mg S S S S Sc Sc Sc Sc S S S S Mg Mg S S S S Sc Sc Sc Sc S S S S Mg Mg S S S S Sc Sc Sc Sc S S S S Mg Mg S S S S Sc Sc Sc Sc S S S S Mg W C W C W C W C W C W C W C W C W C W C W C W C W C W C W C W C W C W C W C W C W C W C W C W C W C W C W C W C W C W C W C W C W C W C W C W C W C W C W C W C W C W C W C W C W C W C W C W C W C W C W C W C W C W C W C W C W C W C W C W C W C W C W C W C W C", "substrate_atoms": 98, "positions_from_the_learned_potential_A": [[-2.41, 3.77, 7.4], [-0.02, 9.16, 7.15], [-0.03, 13.4, 7.16], [-0.21, 1.84, 7.15], [-0.22, 5.67, 7.15], [5.6, 7.47, 7.54], [1.73, 7.43, 7.53], [-1.92, 7.57, 7.53], [-5.79, 7.61, 7.53], [-3.82, 5.79, 7.37], [3.71, 9.26, 7.37], [3.68, 5.83, 7.42], [-3.84, 9.22, 7.42], [-0.02, 11.27, 8.4], [0.31, 3.75, 8.53], [1.97, 7.49, 9.98], [-2.04, 7.5, 10.0], [-5.55, 7.55, 9.99], [5.48, 7.54, 10.01], [3.69, 9.41, 9.96], [3.79, 5.61, 9.93], [-3.73, 9.43, 9.93], [-3.83, 5.64, 9.96], [-1.94, 11.28, 10.03], [1.95, 11.28, 10.03], [-1.98, 3.76, 9.92], [2.04, 3.76, 10.1], [-0.03, 7.53, 11.34], [7.49, 7.51, 11.34], [-3.76, 5.53, 12.54], [-3.76, 9.51, 12.54], [3.76, 5.53, 12.54], [3.76, 9.51, 12.54], [1.88, 3.76, 12.62], [-1.88, 3.76, 12.62], [1.88, 11.28, 12.62], [-1.88, 11.28, 12.62], [0.0, 9.51, 12.7], [0.0, 5.53, 12.7], [0.0, 1.99, 12.7], [-0.0, 13.05, 12.7], [-3.76, 7.52, 13.95], [3.76, 7.52, 13.95], [-1.77, 3.76, 15.2], [1.77, 11.28, 15.2], [-1.77, 11.28, 15.2], [1.77, 3.76, 15.2], [0.0, 5.64, 15.28], [0.0, 1.88, 15.28], [-0.0, 13.16, 15.28], [-0.0, 9.4, 15.28], [-5.75, 7.52, 15.36], [-1.77, 7.52, 15.36], [1.77, 7.52, 15.36], [5.75, 7.52, 15.36], [-3.76, 3.76, 16.61], [3.76, 3.76, 16.61], [-0.0, 9.29, 17.86], [0.0, 13.27, 17.86], [0.0, 1.77, 17.86], [0.0, 5.75, 17.86], [5.64, 7.52, 17.94], [1.88, 7.52, 17.94], [-1.88, 7.52, 17.94], [-5.64, 7.52, 17.94], [-3.76, 5.75, 18.02], [3.76, 9.29, 18.02], [3.76, 5.75, 18.02], [-3.76, 9.29, 18.02], [-0.03, 11.28, 19.23], [-0.04, 3.75, 19.3], [2.01, 7.49, 20.46], [-2.02, 7.48, 20.76], [-5.56, 7.54, 20.54], [5.59, 7.55, 20.51], [3.74, 9.4, 20.56], [3.83, 5.65, 20.56], [-3.82, 9.47, 20.58], [-3.84, 5.57, 20.57], [-1.99, 11.27, 20.63], [1.93, 11.23, 20.61], [-2.0, 3.74, 20.77], [1.94, 3.84, 20.74], [0.18, 7.5, 21.96], [-0.01, 0.02, 22.06], [-3.97, 5.46, 23.06], [-3.85, 9.62, 23.07], [3.88, 5.74, 23.04], [3.51, 9.31, 23.03], [2.09, 4.04, 23.32], [-2.3, 3.58, 23.34], [1.72, 11.08, 23.23], [-1.93, 11.42, 23.25], [-0.29, 9.44, 23.37], [-0.16, 5.44, 23.55], [-0.07, 2.14, 23.57], [0.08, 12.99, 23.38], [-2.63, 7.52, 23.52], [-0.39, 9.74, 36.05], [0.77, 8.01, 35.38], [-0.68, 8.3, 33.68], [1.06, 9.46, 32.84], [-0.39, 9.75, 31.19], [0.77, 8.02, 30.37], [-0.67, 8.31, 28.7], [1.06, 9.47, 27.87], [-0.37, 9.74, 26.08], [0.82, 7.98, 25.71], [-4.44, 4.54, 36.05], [4.24, 10.32, 35.38], [2.79, 10.62, 33.68], [-2.99, 4.25, 32.84], [-4.44, 4.54, 31.19], [4.24, 10.33, 30.37], [2.79, 10.62, 28.7], [-2.99, 4.26, 27.94], [-4.42, 4.54, 26.23], [4.33, 10.38, 25.58], [2.5, 9.17, 36.05], [3.66, 7.43, 35.38], [2.22, 7.72, 33.68], [3.95, 8.88, 32.84], [2.51, 9.17, 31.19], [3.66, 7.44, 30.37], [2.22, 7.73, 28.71], [3.95, 8.89, 27.92], [2.52, 9.19, 26.2], [3.66, 7.44, 25.71], [-0.97, 6.85, 36.05], [0.19, 5.12, 35.38], [-1.25, 5.41, 33.68], [0.48, 6.57, 32.84], [-0.97, 6.86, 31.19], [0.19, 5.12, 30.37], [-1.24, 5.41, 28.73], [0.49, 6.57, 27.92], [-0.99, 6.89, 26.25], [0.17, 5.16, 25.38], [-1.55, 3.96, 36.05], [-0.39, 2.23, 35.38], [-1.83, 2.52, 33.68], [-0.1, 3.68, 32.84], [-1.54, 3.97, 31.19], [-0.39, 2.23, 30.37], [-1.83, 2.52, 28.72], [-0.1, 3.68, 27.9], [-1.58, 3.98, 26.25], [-0.35, 2.21, 25.4], [5.39, 8.59, 36.05], [6.55, 6.85, 35.38], [5.11, 7.15, 33.68], [-0.68, 0.78, 32.84], [5.4, 8.59, 31.19], [6.55, 6.86, 30.37], [5.11, 7.14, 28.71], [-0.68, 0.79, 27.92], [5.39, 8.58, 26.22], [6.51, 6.89, 25.71], [4.82, 5.7, 36.05], [-1.55, 11.48, 35.38], [-2.99, 11.77, 33.68], [-1.26, 12.93, 32.84], [4.82, 5.7, 31.19], [-1.54, 11.49, 30.37], [-2.99, 11.77, 28.7], [-1.26, 12.92, 27.87], [4.82, 5.67, 26.2], [-1.63, 11.48, 25.5], [1.92, 6.27, 36.05], [3.08, 4.54, 35.38], [1.64, 4.83, 33.68], [3.37, 5.99, 32.84], [1.93, 6.28, 31.19], [3.08, 4.54, 30.37], [1.64, 4.83, 28.72], [3.37, 5.98, 27.92], [1.96, 6.29, 26.22], [3.01, 4.49, 25.56], [1.35, 3.38, 36.05], [-5.02, 9.17, 35.38], [1.06, 1.94, 33.68], [2.79, 3.1, 32.84], [1.35, 3.39, 31.19], [-5.01, 9.17, 30.37], [1.05, 1.94, 28.73], [2.8, 3.1, 27.94], [1.39, 3.38, 26.25], [-5.05, 9.16, 25.76], [-6.75, 8.01, 36.05], [-5.59, 6.28, 35.38], [0.48, 14.09, 33.68], [-5.3, 7.73, 32.84], [-6.75, 8.02, 31.19], [-5.59, 6.28, 30.37], [0.47, 14.08, 28.7], [-5.32, 7.72, 27.97], [-6.73, 7.99, 26.26], [-5.56, 6.31, 25.73], [0.19, 12.64, 36.05], [1.35, 10.9, 35.38], [-0.1, 11.2, 33.68], [1.64, 12.35, 32.84], [0.19, 12.64, 31.19], [1.35, 10.91, 30.37], [-0.1, 11.19, 28.67], [1.62, 12.35, 27.89], [0.19, 12.64, 26.07], [1.45, 10.92, 25.49], [-3.28, 10.32, 36.05], [-2.12, 8.59, 35.38], [-3.57, 8.88, 33.68], [-1.83, 10.04, 32.84], [-3.28, 10.33, 31.19], [-2.12, 8.59, 30.37], [-3.57, 8.88, 28.73], [-1.82, 10.03, 27.86], [-3.27, 10.32, 26.22], [-2.16, 8.52, 25.58], [-3.86, 7.43, 36.05], [-2.7, 5.7, 35.38], [-4.15, 5.99, 33.68], [-2.41, 7.15, 32.84], [-3.86, 7.44, 31.19], [-2.7, 5.7, 30.37], [-4.15, 5.99, 28.74], [-2.4, 7.14, 27.95], [-3.85, 7.43, 26.29], [-2.64, 5.69, 25.65]], "relaxed_positions_A": [[-2.41, 3.77, 7.4], [-0.02, 9.16, 7.15], [-0.03, 13.4, 7.16], [-0.21, 1.84, 7.15], [-0.22, 5.67, 7.15], [5.6, 7.47, 7.54], [1.73, 7.43, 7.53], [-1.92, 7.57, 7.53], [-5.79, 7.61, 7.53], [-3.82, 5.79, 7.37], [3.71, 9.26, 7.37], [3.68, 5.83, 7.42], [-3.84, 9.22, 7.42], [-0.02, 11.27, 8.4], [0.31, 3.75, 8.53], [1.97, 7.49, 9.98], [-2.04, 7.5, 10.0], [-5.55, 7.55, 9.99], [5.48, 7.54, 10.01], [3.69, 9.41, 9.96], [3.79, 5.61, 9.93], [-3.73, 9.43, 9.93], [-3.83, 5.64, 9.96], [-1.94, 11.28, 10.03], [1.95, 11.28, 10.03], [-1.98, 3.76, 9.92], [2.04, 3.76, 10.1], [-0.03, 7.53, 11.34], [7.49, 7.51, 11.34], [-3.76, 5.53, 12.54], [-3.76, 9.51, 12.54], [3.76, 5.53, 12.54], [3.76, 9.51, 12.54], [1.88, 3.76, 12.62], [-1.88, 3.76, 12.62], [1.88, 11.28, 12.62], [-1.88, 11.28, 12.62], [0.0, 9.51, 12.7], [0.0, 5.53, 12.7], [0.0, 1.99, 12.7], [0.0, 13.05, 12.7], [-3.76, 7.52, 13.95], [3.76, 7.52, 13.95], [-1.77, 3.76, 15.2], [1.77, 11.28, 15.2], [-1.77, 11.28, 15.2], [1.77, 3.76, 15.2], [0.0, 5.64, 15.28], [0.0, 1.88, 15.28], [0.0, 13.16, 15.28], [0.0, 9.4, 15.28], [-5.75, 7.52, 15.36], [-1.77, 7.52, 15.36], [1.77, 7.52, 15.36], [5.75, 7.52, 15.36], [-3.76, 3.76, 16.61], [3.76, 3.76, 16.61], [0.0, 9.29, 17.86], [0.0, 13.27, 17.86], [0.0, 1.77, 17.86], [0.0, 5.75, 17.86], [5.64, 7.52, 17.94], [1.88, 7.52, 17.94], [-1.88, 7.52, 17.94], [-5.64, 7.52, 17.94], [-3.76, 5.75, 18.02], [3.76, 9.29, 18.02], [3.76, 5.75, 18.02], [-3.76, 9.29, 18.02], [-0.02, 11.29, 19.23], [-0.05, 3.76, 19.28], [2.02, 7.5, 20.47], [-1.99, 7.5, 20.75], [-5.57, 7.56, 20.53], [5.59, 7.56, 20.52], [3.76, 9.42, 20.59], [3.83, 5.66, 20.58], [-3.81, 9.47, 20.58], [-3.85, 5.6, 20.59], [-2.01, 11.28, 20.6], [1.95, 11.25, 20.61], [-2.0, 3.78, 20.75], [1.94, 3.84, 20.7], [0.24, 7.5, 22.01], [-0.01, 0.05, 22.1], [-3.96, 5.55, 23.12], [-3.85, 9.63, 23.1], [3.82, 5.69, 23.08], [3.55, 9.41, 23.08], [2.01, 3.98, 23.25], [-2.25, 3.7, 23.31], [1.71, 11.15, 23.23], [-1.93, 11.41, 23.24], [-0.27, 9.45, 23.37], [-0.16, 5.46, 23.57], [-0.1, 2.17, 23.59], [0.03, 13.01, 23.39], [-2.5, 7.63, 23.46], [-0.4, 9.7, 36.07], [0.76, 7.96, 35.4], [-0.69, 8.26, 33.7], [1.04, 9.41, 32.86], [-0.4, 9.7, 31.21], [0.76, 7.97, 30.39], [-0.69, 8.26, 28.72], [1.04, 9.42, 27.87], [-0.4, 9.7, 26.12], [0.78, 7.94, 25.68], [-4.45, 4.49, 36.07], [4.23, 10.28, 35.4], [2.78, 10.57, 33.7], [-3.0, 4.21, 32.86], [-4.45, 4.5, 31.21], [4.23, 10.28, 30.39], [2.77, 10.58, 28.73], [-3.02, 4.21, 27.95], [-4.44, 4.49, 26.26], [4.32, 10.32, 25.62], [2.49, 9.12, 36.07], [3.65, 7.39, 35.4], [2.2, 7.68, 33.7], [3.94, 8.84, 32.86], [2.49, 9.13, 31.21], [3.65, 7.39, 30.39], [2.2, 7.68, 28.73], [3.93, 8.84, 27.93], [2.5, 9.13, 26.22], [3.65, 7.4, 25.73], [-0.98, 6.81, 36.07], [0.18, 5.07, 35.4], [-1.27, 5.36, 33.7], [0.47, 6.52, 32.86], [-0.98, 6.81, 31.21], [0.18, 5.08, 30.39], [-1.26, 5.37, 28.74], [0.48, 6.52, 27.92], [-1.0, 6.83, 26.27], [0.14, 5.13, 25.39], [-1.56, 3.91, 36.07], [-0.4, 2.18, 35.4], [-1.85, 2.47, 33.7], [-0.11, 3.63, 32.86], [-1.56, 3.92, 31.21], [-0.4, 2.18, 30.39], [-1.85, 2.47, 28.74], [-0.1, 3.64, 27.9], [-1.59, 3.93, 26.28], [-0.35, 2.18, 25.42], [5.38, 8.54, 36.07], [6.54, 6.81, 35.4], [5.1, 7.1, 33.7], [-0.69, 0.74, 32.86], [5.38, 8.55, 31.21], [6.54, 6.81, 30.39], [5.09, 7.1, 28.73], [-0.7, 0.75, 27.92], [5.38, 8.53, 26.24], [6.52, 6.85, 25.69], [4.8, 5.65, 36.07], [-1.56, 11.43, 35.4], [-3.0, 11.73, 33.7], [-1.27, 12.88, 32.86], [4.81, 5.66, 31.21], [-1.56, 11.44, 30.39], [-3.0, 11.72, 28.72], [-1.27, 12.89, 27.87], [4.79, 5.65, 26.21], [-1.65, 11.44, 25.49], [1.91, 6.23, 36.07], [3.07, 4.49, 35.4], [1.62, 4.79, 33.7], [3.36, 5.94, 32.86], [1.91, 6.23, 31.21], [3.07, 4.5, 30.39], [1.63, 4.78, 28.73], [3.37, 5.95, 27.92], [1.92, 6.27, 26.24], [2.96, 4.46, 25.6], [1.33, 3.34, 36.07], [-5.03, 9.12, 35.4], [1.05, 1.89, 33.7], [2.78, 3.05, 32.86], [1.33, 3.34, 31.21], [-5.03, 9.13, 30.39], [1.04, 1.89, 28.74], [2.79, 3.05, 27.94], [1.36, 3.35, 26.27], [-5.07, 9.12, 25.76], [-6.77, 7.96, 36.07], [-5.61, 6.23, 35.4], [0.47, 14.04, 33.7], [-5.32, 7.68, 32.86], [-6.76, 7.97, 31.21], [-5.61, 6.23, 30.39], [0.46, 14.04, 28.72], [-5.32, 7.67, 27.97], [-6.74, 7.96, 26.27], [-5.58, 6.26, 25.75], [0.18, 12.59, 36.07], [1.33, 10.86, 35.4], [-0.11, 11.15, 33.7], [1.62, 12.31, 32.86], [0.18, 12.6, 31.21], [1.34, 10.86, 30.39], [-0.11, 11.15, 28.7], [1.6, 12.3, 27.9], [0.17, 12.59, 26.14], [1.43, 10.88, 25.5], [-3.3, 10.28, 36.07], [-2.14, 8.54, 35.4], [-3.58, 8.83, 33.7], [-1.85, 9.99, 32.86], [-3.29, 10.28, 31.21], [-2.14, 8.55, 30.39], [-3.58, 8.83, 28.74], [-1.83, 9.99, 27.87], [-3.3, 10.3, 26.23], [-2.18, 8.47, 25.58], [-3.87, 7.38, 36.07], [-2.72, 5.65, 35.4], [-4.16, 5.94, 33.7], [-2.43, 7.1, 32.86], [-3.87, 7.39, 31.21], [-2.71, 5.66, 30.39], [-4.16, 5.94, 28.75], [-2.42, 7.1, 27.95], [-3.88, 7.4, 26.29], [-2.65, 5.62, 25.68]], "largest_force_eV_per_A": 0.079}, "notes_on_the_results": {"warnings": ["MgSc₂S₄'s bare levels, and so the dipole, are those of its partly filled plane, and may be far from a real surface's. So may the line-up, where the crystals hardly bond.", "The joined cell has rearranged, moving an atom of Mg in MgSc₂S₄ by 1.7 Å, and another search could end elsewhere.", "Alone, the slab of MgSc₂S₄ has rearranged, moving an atom of Mg by 1.9 Å. Its bare levels are that slab's, and the work is measured against it.", "The comparison with measurements was made on an earlier build than this pair's runs, and wasn't repeated on theirs."], "why_null": "Values of bare_ionisation_energy_eV, bare_electron_affinity_eV, interface_dipole_eV and other_endings that aren't known to be sound are left out."}, "run_times": ["structure search with the learned potential PET-MAD and D3 (228 atoms): 434 s on 16 vCPUs (AMD EPYC).", "r²SCAN+rVV10 potentials and edges of a bulk crystal in our DFT code (14 atoms): 10 s on 16 vCPUs (AMD EPYC).", "HSE06 band edges of a bulk crystal in our DFT code (14 atoms): 12 s on 16 vCPUs (AMD EPYC).", "r²SCAN+rVV10 relaxation of a slab in our DFT code, 3 runs (98 to 228 atoms): 55 to 1,095 s each on 16 vCPUs (Intel Xeon).", "r²SCAN+rVV10 single point of a slab in our DFT code (228 atoms): 420 s on 60 vCPUs (Intel Xeon).", "r²SCAN+rVV10 single point of a slab in our DFT code, 2 runs (98 to 130 atoms): 76 to 199 s each on 16 vCPUs (Intel Xeon).", "structure search with the learned potential PET-MAD and D3 (228 atoms): 472 s on 16 vCPUs (AMD EPYC).", "r²SCAN+rVV10 single point of a slab in our DFT code, 2 runs (228 atoms): 200 to 253 s each on 32 vCPUs (Intel Xeon).", "r²SCAN+rVV10 single point of a slab in our DFT code, 3 runs (98 to 130 atoms): 30 to 140 s each on 16 vCPUs (AMD EPYC, Intel Xeon).", "potentials and band edges of a bulk crystal in our DFT code, in r²SCAN+rVV10 (14 atoms): 5 s on 16 vCPUs (Intel Xeon).", "r²SCAN+rVV10 relaxation of a slab in our DFT code (228 atoms): 330 s on 16 vCPUs (AMD EPYC).", "r²SCAN+rVV10 relaxation of a slab in our DFT code (98 atoms): 58 s on 8 vCPUs (AMD EPYC).", "energies of bare slabs, with their faces cut and relaxed, in the learned potential PET-MAD with D3 (98 atoms): 65 s on 4 vCPUs (AMD EPYC).", "HSE06 band edges of MgSc₂S₄, at listed points and over the zone, in our DFT code (14 atoms): 20 s on 16 vCPUs (Intel Xeon)."]}